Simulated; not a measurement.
{"material": "P3₁21 Te(10-10) on P2₁/c Ba₂Bi₂O₅(100)", "family": "junctions of semiconductors and insulators", "design": {"substrate": "Ba2Bi2O5", "film": "Te", "fit": 1}, "method": "One abrupt interface between two stoichiometric slabs in vacuum, at 0 K, with the film strained to the substrate. Indices are on the axes of each space group's standard setting. Each crystal was relaxed beforehand in r²SCAN+rVV10 in VASP. The learned potential PET-MAD ranked its faces and endings, and with D3 chose the arrangement, and but for magnetic metals and some other magnets set the film's thinning and inner displacements and each slab's far face, which DFT holds as they are. r²SCAN+rVV10 in our DFT code (PAW, 480 eV, dipole correction) relaxed up to 6 Å on each side of the interface, and the same atoms of each slab alone, for up to three pairs of endings. The values are those of the pair with the highest work of separation less the cost of its two cuts, which is the potential's less what the bare slabs gain in DFT. Band edges are those of the unstrained bulk crystals in HSE06, plus any spin–orbit shift from r²SCAN in VASP, lined up by the atoms' potentials in each slab's middle, and followed to the interface along any field there.", "check_against_measurements": {"summary": "The valence offsets were compared with published measurements on 103 pairs, whatever face was measured, and the conduction offsets on 40, many of them derived from measured gaps. They were 0.91 and 0.93 eV off (root mean square). Half of the valence offsets were within 0.38 eV, but 19 missed by over 1 eV, and the worst by 3.9 eV. Sorted afterwards, those with a face that is said to be made neutral by a partly filled plane, or with a warning of a field, did no better than predicting no change, and those with a gap of over 6 eV were about 1.2 eV off. The work and the dipole are unchecked. About a fifth of the library was added after this comparison: most of its magnets, ordered alloys and semimetals, every crystal of over 24 atoms, and those with Pr, Nd or a noble gas.", "properties": {"valence offset": {"bar": "missed, with a mean error in a change of 0.92 eV, against a bar of 0.35 and 1.76 for predicting no change", "least_change_taken_as_resolved": "0.95 eV"}, "conduction offset": {"bar": "missed, with a mean error in a change of 0.70 eV, against a bar of 0.35 and 1.42 for predicting no change", "least_change_taken_as_resolved": "0.95 eV"}}}, "warnings": ["Nothing tests how far the two crystals would react in time, or whether this interface could be grown. Other faces, endings or oxygen contents can give very different values."], "caution": "Some of these results are doubtful; see the notes after them.", "substrate": {"formula": "Ba2Bi2O5", "space_group": "P2_1/c", "lattice_lengths_A": [7.339, 7.543, 6.07], "face": "(100)", "cells_in_the_ending": 1, "outer_planes_before_relaxing": "O, Bi₂ at 0.9 Å, O₄ at 2.2 Å, Ba₂ at 2.6 Å (the cut goes through a plane of O₂, and leaves it partly filled, with O)", "on_the_relaxed_bare_face": "each element's outermost atom lies at a depth of 0.0 Å for O, 0.4 Å for Bi and 2.2 Å for Ba", "hse06_gap_eV": 2.73, "r2scan_rvv10_gap_without_spin_orbit_coupling_eV": 2.18, "spin_orbit_coupling_included": true, "bare_ionisation_energy_eV": 5.42, "bare_electron_affinity_eV": 2.69}, "film": {"formula": "Te", "space_group": "P3_121", "lattice_lengths_A": [4.467, 4.467, 5.95], "face": "(10-10)", "cells_in_the_ending": 1, "outer_planes_before_relaxing": "Te, Te at 1.0 Å, Te at 2.1 Å", "note": "The lattice lengths are the unstrained crystal's, and the bare levels the strained film's.", "hse06_gap_eV": 0.41, "r2scan_rvv10_gap_without_spin_orbit_coupling_eV": 0.34, "spin_orbit_coupling_included": true, "bare_ionisation_energy_eV": 4.73, "bare_electron_affinity_eV": 4.32}, "fit": "5 cells of Te(10-10) on 3 of Ba₂Bi₂O₅(100), with [0001] along [001], in 137.4 Å² and 252 atoms; the film is strained by +2.0% and +1.3% in the plane and −2.0% along its normal", "values": {"valence_offset_eV": 1.89, "conduction_offset_eV": -0.43, "work_of_separation_J_per_m2": 0.32, "shortest_distance_across_A": 2.14, "interface_dipole_eV": 1.19, "alignment": "straddling (type I), with the lower conduction edge in Te and the higher valence edge in Te"}, "standard_errors": {}, "definitions": {"valence_offset_eV": "The film's valence edge less the substrate's.", "conduction_offset_eV": "The film's conduction edge less the substrate's.", "work_of_separation_J_per_m2": "The energy to part the interface into two relaxed slabs, with the film still strained.", "shortest_distance_across_A": "The shortest distance between an atom of the substrate and one of the film.", "interface_dipole_eV": "How far joining raises the film's levels against the substrate's, from where a common vacuum level puts them."}, "search": ["the learned potential PET-MAD, with D3's dispersion, relaxed 32 placings, and has a work of separation of 0.33 J/m² for this one", "Ba₂Bi₂O₅ ends, before relaxing and in one cell of its face, in O, Bi₂ at 0.9 Å, O₄ at 2.2 Å, Ba₂ at 2.6 Å (the cut goes through a plane of O₂, and leaves it partly filled, with O)", "Te ends, before relaxing and in one cell of its face, in Te, Te at 1.0 Å, Te at 2.1 Å", "Te is chiral, and the search may have laid it in either hand"], "other_endings": [], "bonding": "shortest distance across 2.14 Å (Te–O, the film's atom first); contacts within 1.17 times their covalent radii and 0.7 Å of both atoms' shortest: Te–O 1.5 per nm² at 2.14–2.18 Å, Te–Bi 0.7 per nm² at 3.31 Å", "structure": {"cell_A": [[6.07, 0.0, 0.0], [0.0, 22.628, 0.0], [0.0, 0.0, 57.6]], "symbols": "O Bi Bi O O O O Ba Ba Ba Ba O O O O Bi Bi O O Bi Bi O O O O Ba Ba Ba Ba O O O O Bi Bi O O Bi Bi O O O O Ba Ba Ba Ba O O O O Bi Bi O O Bi Bi O O O O Ba Ba Ba Ba O O O O Bi Bi O O Bi Bi O O O O Ba Ba Ba Ba O O O O Bi Bi O O Bi Bi O O O O Ba Ba Ba Ba O O O O Bi Bi O O Bi Bi O O O O Ba Ba Ba Ba O O O O Bi Bi O O Bi Bi O O O O Ba Ba Ba Ba O O O O Bi Bi O O Bi Bi O O O O Ba Ba Ba Ba O O O O Bi Bi O Te Te Te Te Te Te Te Te Te Te Te Te Te Te Te Te Te Te Te Te Te Te Te Te Te Te Te Te Te Te Te Te Te Te Te Te Te Te Te Te Te Te Te Te Te Te Te Te Te Te Te Te Te Te Te Te Te Te Te Te Te Te Te Te Te Te Te Te Te Te Te Te Te Te Te Te Te Te Te Te Te Te Te Te Te Te Te Te Te Te", "substrate_atoms": 162, "positions_from_the_learned_potential_A": [[1.8, 22.15, 6.79], [0.98, 4.94, 7.35], [3.83, 6.72, 7.2], [3.89, 0.67, 8.62], [0.86, 3.2, 8.63], [2.83, 5.27, 8.46], [5.75, 5.82, 8.71], [1.1, 0.7, 8.99], [4.25, 3.17, 9.12], [4.25, 6.97, 10.94], [1.2, 4.37, 10.97], [2.71, 2.03, 11.39], [5.73, 1.79, 11.35], [1.42, 6.91, 11.34], [4.4, 4.45, 11.4], [4.55, 2.85, 12.7], [1.51, 0.92, 12.7], [3.37, 0.0, 13.62], [0.33, 3.77, 13.62], [2.19, 4.69, 14.54], [5.22, 6.62, 14.54], [5.34, 0.66, 15.86], [2.3, 3.11, 15.86], [4.02, 5.54, 15.88], [0.98, 5.77, 15.88], [2.5, 0.58, 16.27], [5.53, 3.19, 16.27], [5.59, 6.96, 18.19], [2.56, 4.35, 18.19], [4.07, 2.0, 18.58], [1.03, 1.77, 18.58], [2.75, 6.88, 18.6], [5.78, 4.44, 18.6], [5.9, 2.85, 19.92], [2.87, 0.92, 19.92], [4.72, 0.0, 20.84], [1.68, 3.77, 20.84], [3.54, 4.69, 21.75], [0.5, 6.62, 21.75], [0.66, 0.67, 23.06], [3.63, 3.15, 23.12], [5.39, 5.57, 23.1], [2.34, 5.83, 23.07], [3.78, 0.6, 23.44], [0.81, 3.19, 23.53], [0.85, 6.97, 25.34], [3.98, 4.42, 25.47], [5.27, 1.99, 25.75], [2.09, 1.63, 25.82], [4.22, 6.97, 25.76], [1.0, 4.5, 25.83], [1.12, 3.0, 27.25], [3.85, 1.13, 27.02], [3.17, 3.32, 27.6], [1.8, 7.07, 6.79], [0.98, 12.48, 7.35], [3.83, 14.27, 7.2], [3.89, 8.21, 8.62], [0.86, 10.75, 8.63], [2.83, 12.82, 8.46], [5.75, 13.37, 8.71], [1.1, 8.24, 8.99], [4.25, 10.71, 9.12], [4.25, 14.51, 10.94], [1.2, 11.91, 10.97], [2.71, 9.58, 11.39], [5.73, 9.33, 11.35], [1.42, 14.45, 11.34], [4.4, 11.99, 11.4], [4.55, 10.39, 12.7], [1.51, 8.47, 12.7], [3.37, 7.54, 13.62], [0.33, 11.31, 13.62], [2.19, 12.24, 14.54], [5.22, 14.16, 14.54], [5.34, 8.21, 15.86], [2.3, 10.65, 15.86], [4.02, 13.08, 15.88], [0.98, 13.32, 15.88], [2.5, 8.12, 16.27], [5.53, 10.73, 16.27], [5.59, 14.5, 18.19], [2.56, 11.9, 18.19], [4.07, 9.54, 18.58], [1.03, 9.31, 18.58], [2.75, 14.42, 18.6], [5.78, 11.98, 18.6], [5.9, 10.39, 19.92], [2.87, 8.47, 19.92], [4.72, 7.54, 20.84], [1.68, 11.31, 20.84], [3.54, 12.24, 21.75], [0.5, 14.16, 21.75], [0.63, 8.24, 23.07], [3.64, 10.68, 23.13], [5.39, 13.1, 23.12], [2.33, 13.33, 23.08], [3.85, 8.12, 23.41], [0.84, 10.77, 23.51], [0.77, 14.55, 25.42], [3.95, 11.99, 25.46], [5.51, 9.58, 25.96], [2.35, 9.22, 25.94], [4.1, 14.52, 25.84], [1.15, 12.02, 25.89], [1.16, 10.49, 27.27], [4.05, 8.56, 27.11], [3.37, 11.0, 27.83], [1.8, 14.61, 6.79], [0.98, 20.02, 7.35], [3.83, 21.81, 7.2], [3.89, 15.75, 8.62], [0.86, 18.29, 8.63], [2.83, 20.36, 8.46], [5.75, 20.91, 8.71], [1.1, 15.78, 8.99], [4.25, 18.26, 9.12], [4.25, 22.06, 10.94], [1.2, 19.46, 10.97], [2.71, 17.12, 11.39], [5.73, 16.87, 11.35], [1.42, 22.0, 11.34], [4.4, 19.53, 11.4], [4.55, 17.93, 12.7], [1.51, 16.01, 12.7], [3.37, 15.09, 13.62], [0.33, 18.86, 13.62], [2.19, 19.78, 14.54], [5.22, 21.71, 14.54], [5.34, 15.75, 15.86], [2.3, 18.19, 15.86], [4.02, 20.63, 15.88], [0.98, 20.86, 15.88], [2.5, 15.67, 16.27], [5.53, 18.27, 16.27], [5.59, 22.05, 18.19], [2.56, 19.44, 18.19], [4.07, 17.09, 18.58], [1.03, 16.86, 18.58], [2.75, 21.96, 18.6], [5.78, 19.52, 18.6], [5.9, 17.93, 19.92], [2.87, 16.01, 19.92], [4.72, 15.09, 20.84], [1.68, 18.86, 20.84], [3.54, 19.78, 21.75], [0.5, 21.71, 21.75], [0.63, 15.74, 23.1], [3.68, 18.18, 23.08], [5.37, 20.64, 23.1], [2.31, 20.82, 23.1], [3.82, 15.66, 23.44], [0.81, 18.31, 23.49], [0.69, 22.09, 25.37], [3.89, 19.57, 25.38], [5.43, 17.08, 25.96], [2.25, 16.82, 25.86], [4.01, 22.03, 25.73], [0.97, 19.57, 25.85], [1.06, 18.08, 27.25], [3.91, 16.2, 27.11], [3.27, 18.67, 27.71], [0.99, 3.72, 50.81], [3.04, 2.06, 49.93], [5.04, 3.8, 48.83], [1.01, 1.54, 47.01], [3.02, 4.31, 46.03], [5.05, 1.53, 45.02], [1.01, 3.79, 43.25], [3.02, 2.05, 42.24], [5.05, 3.79, 41.23], [1.01, 1.53, 39.46], [3.02, 4.31, 38.45], [5.05, 1.53, 37.44], [1.01, 3.79, 35.67], [3.02, 2.05, 34.66], [5.06, 3.77, 33.66], [1.13, 1.32, 31.96], [2.99, 4.29, 30.81], [5.14, 1.19, 30.08], [0.99, 8.25, 50.81], [3.04, 6.59, 49.93], [5.04, 8.32, 48.83], [1.01, 6.07, 47.01], [3.02, 8.84, 46.03], [5.05, 6.06, 45.02], [1.01, 8.32, 43.25], [3.02, 6.57, 42.24], [5.05, 8.32, 41.23], [1.01, 6.06, 39.46], [3.02, 8.84, 38.45], [5.05, 6.06, 37.44], [1.01, 8.32, 35.67], [3.02, 6.57, 34.66], [5.04, 8.34, 33.64], [1.02, 6.06, 31.77], [2.74, 8.98, 30.72], [5.08, 5.81, 29.74], [0.99, 12.77, 50.81], [3.04, 11.11, 49.93], [5.04, 12.85, 48.83], [1.01, 10.59, 47.01], [3.02, 13.36, 46.03], [5.05, 10.58, 45.02], [1.01, 12.84, 43.25], [3.02, 11.1, 42.24], [5.05, 12.85, 41.23], [1.01, 10.58, 39.46], [3.02, 13.36, 38.45], [5.05, 10.58, 37.44], [1.01, 12.84, 35.67], [3.02, 11.1, 34.66], [5.03, 12.83, 33.69], [0.75, 10.74, 31.74], [2.88, 13.23, 30.89], [4.52, 10.87, 29.57], [0.99, 17.3, 50.81], [3.04, 15.64, 49.93], [5.04, 17.37, 48.83], [1.01, 15.12, 47.01], [3.02, 17.89, 46.03], [5.05, 15.11, 45.02], [1.01, 17.37, 43.25], [3.02, 15.63, 42.24], [5.05, 17.37, 41.23], [1.01, 15.11, 39.46], [3.02, 17.89, 38.45], [5.05, 15.11, 37.44], [1.01, 17.37, 35.67], [3.02, 15.63, 34.66], [5.02, 17.44, 33.65], [1.0, 15.07, 32.03], [2.68, 17.67, 30.89], [5.16, 14.78, 29.98], [0.99, 21.83, 50.81], [3.04, 20.16, 49.93], [5.04, 21.9, 48.83], [1.01, 19.64, 47.01], [3.02, 22.41, 46.03], [5.05, 19.63, 45.02], [1.01, 21.9, 43.25], [3.02, 20.15, 42.24], [5.05, 21.9, 41.23], [1.01, 19.63, 39.46], [3.02, 22.41, 38.45], [5.05, 19.63, 37.44], [1.01, 21.9, 35.67], [3.02, 20.15, 34.66], [5.05, 21.84, 33.67], [0.7, 19.56, 31.56], [3.0, 22.09, 30.8], [4.5, 19.23, 29.33]], "relaxed_positions_A": [[1.8, 22.15, 6.79], [0.98, 4.94, 7.35], [3.83, 6.72, 7.2], [3.89, 0.67, 8.62], [0.86, 3.2, 8.63], [2.83, 5.27, 8.46], [5.75, 5.82, 8.71], [1.1, 0.7, 8.99], [4.25, 3.17, 9.12], [4.25, 6.97, 10.94], [1.2, 4.37, 10.97], [2.71, 2.03, 11.39], [5.73, 1.79, 11.35], [1.42, 6.91, 11.34], [4.4, 4.45, 11.4], [4.55, 2.85, 12.7], [1.51, 0.92, 12.7], [3.37, 0.0, 13.62], [0.33, 3.77, 13.62], [2.19, 4.69, 14.54], [5.22, 6.62, 14.54], [5.34, 0.66, 15.86], [2.3, 3.11, 15.86], [4.02, 5.54, 15.88], [0.98, 5.77, 15.88], [2.5, 0.58, 16.27], [5.53, 3.19, 16.27], [5.59, 6.96, 18.19], [2.56, 4.35, 18.19], [4.07, 2.0, 18.58], [1.03, 1.77, 18.58], [2.75, 6.88, 18.6], [5.78, 4.44, 18.6], [5.9, 2.85, 19.92], [2.87, 0.92, 19.92], [4.72, 0.0, 20.84], [1.68, 3.77, 20.84], [3.54, 4.69, 21.75], [0.5, 6.62, 21.75], [0.66, 0.66, 23.06], [3.63, 3.15, 23.11], [5.38, 5.57, 23.09], [2.34, 5.82, 23.06], [3.78, 0.61, 23.44], [0.8, 3.18, 23.55], [0.85, 6.99, 25.34], [3.96, 4.45, 25.46], [5.29, 2.02, 25.74], [2.09, 1.66, 25.81], [4.23, 6.99, 25.73], [1.03, 4.53, 25.82], [1.13, 3.04, 27.24], [3.86, 1.16, 27.01], [3.18, 3.33, 27.6], [1.8, 7.07, 6.79], [0.98, 12.48, 7.35], [3.83, 14.27, 7.2], [3.89, 8.21, 8.62], [0.86, 10.75, 8.63], [2.83, 12.82, 8.46], [5.75, 13.37, 8.71], [1.1, 8.24, 8.99], [4.25, 10.71, 9.12], [4.25, 14.51, 10.94], [1.2, 11.91, 10.97], [2.71, 9.58, 11.39], [5.73, 9.33, 11.35], [1.42, 14.45, 11.34], [4.4, 11.99, 11.4], [4.55, 10.39, 12.7], [1.51, 8.47, 12.7], [3.37, 7.54, 13.62], [0.33, 11.31, 13.62], [2.19, 12.24, 14.54], [5.22, 14.16, 14.54], [5.34, 8.21, 15.86], [2.3, 10.65, 15.86], [4.02, 13.08, 15.88], [0.98, 13.32, 15.88], [2.5, 8.12, 16.27], [5.53, 10.73, 16.27], [5.59, 14.5, 18.19], [2.56, 11.9, 18.19], [4.07, 9.54, 18.58], [1.03, 9.31, 18.58], [2.75, 14.42, 18.6], [5.78, 11.98, 18.6], [5.9, 10.39, 19.92], [2.87, 8.47, 19.92], [4.72, 7.54, 20.84], [1.68, 11.31, 20.84], [3.54, 12.24, 21.75], [0.5, 14.16, 21.75], [0.63, 8.24, 23.05], [3.64, 10.69, 23.12], [5.39, 13.1, 23.11], [2.34, 13.34, 23.07], [3.85, 8.13, 23.41], [0.84, 10.76, 23.53], [0.79, 14.56, 25.41], [3.96, 12.01, 25.46], [5.5, 9.61, 25.9], [2.34, 9.23, 25.91], [4.13, 14.53, 25.81], [1.19, 12.04, 25.88], [1.21, 10.52, 27.26], [4.07, 8.6, 27.08], [3.36, 10.96, 27.81], [1.8, 14.61, 6.79], [0.98, 20.02, 7.35], [3.83, 21.81, 7.2], [3.89, 15.75, 8.62], [0.86, 18.29, 8.63], [2.83, 20.36, 8.46], [5.75, 20.91, 8.71], [1.1, 15.78, 8.99], [4.25, 18.26, 9.12], [4.25, 22.06, 10.94], [1.2, 19.46, 10.97], [2.71, 17.12, 11.39], [5.73, 16.87, 11.35], [1.42, 22.0, 11.34], [4.4, 19.53, 11.4], [4.55, 17.93, 12.7], [1.51, 16.01, 12.7], [3.37, 15.09, 13.62], [0.33, 18.86, 13.62], [2.19, 19.78, 14.54], [5.22, 21.71, 14.54], [5.34, 15.75, 15.86], [2.3, 18.19, 15.86], [4.02, 20.63, 15.88], [0.98, 20.86, 15.88], [2.5, 15.67, 16.27], [5.53, 18.27, 16.27], [5.59, 22.05, 18.19], [2.56, 19.44, 18.19], [4.07, 17.09, 18.58], [1.03, 16.86, 18.58], [2.75, 21.96, 18.6], [5.78, 19.52, 18.6], [5.9, 17.93, 19.92], [2.87, 16.01, 19.92], [4.72, 15.09, 20.84], [1.68, 18.86, 20.84], [3.54, 19.78, 21.75], [0.5, 21.71, 21.75], [0.63, 15.75, 23.08], [3.67, 18.19, 23.07], [5.37, 20.64, 23.09], [2.31, 20.82, 23.09], [3.83, 15.67, 23.44], [0.81, 18.3, 23.51], [0.7, 22.11, 25.4], [3.89, 19.59, 25.36], [5.41, 17.11, 25.89], [2.25, 16.82, 25.83], [4.05, 22.05, 25.71], [0.98, 19.58, 25.85], [1.08, 18.09, 27.24], [3.93, 16.22, 27.07], [3.22, 18.68, 27.68], [1.04, 3.68, 50.77], [3.08, 2.02, 49.89], [5.09, 3.75, 48.79], [1.05, 1.5, 46.97], [3.07, 4.27, 45.99], [5.1, 1.49, 44.98], [1.05, 3.75, 43.21], [3.07, 2.0, 42.2], [5.1, 3.75, 41.19], [1.05, 1.48, 39.42], [3.07, 4.27, 38.41], [5.1, 1.49, 37.4], [1.05, 3.75, 35.63], [3.07, 2.0, 34.62], [5.09, 3.74, 33.62], [1.14, 1.34, 31.94], [3.07, 4.22, 30.8], [5.13, 1.23, 30.07], [1.04, 8.2, 50.77], [3.08, 6.54, 49.89], [5.09, 8.28, 48.79], [1.05, 6.02, 46.97], [3.07, 8.79, 45.99], [5.1, 6.01, 44.98], [1.05, 8.27, 43.21], [3.07, 6.53, 42.2], [5.1, 8.28, 41.19], [1.05, 6.01, 39.42], [3.07, 8.79, 38.41], [5.1, 6.01, 37.4], [1.05, 8.27, 35.63], [3.07, 6.53, 34.62], [5.1, 8.3, 33.61], [1.1, 6.0, 31.8], [2.77, 8.91, 30.71], [5.16, 5.79, 29.77], [1.04, 12.73, 50.77], [3.08, 11.07, 49.89], [5.09, 12.8, 48.79], [1.05, 10.55, 46.97], [3.07, 13.32, 45.99], [5.1, 10.54, 44.98], [1.05, 12.8, 43.21], [3.07, 11.06, 42.2], [5.1, 12.8, 41.19], [1.05, 10.54, 39.42], [3.07, 13.32, 38.41], [5.1, 10.54, 37.4], [1.05, 12.8, 35.63], [3.07, 11.06, 34.62], [5.06, 12.8, 33.65], [0.77, 10.67, 31.71], [2.87, 13.21, 30.89], [4.58, 10.8, 29.6], [1.04, 17.25, 50.77], [3.08, 15.59, 49.89], [5.09, 17.33, 48.79], [1.05, 15.07, 46.97], [3.07, 17.84, 45.99], [5.1, 15.06, 44.98], [1.05, 17.32, 43.21], [3.07, 15.58, 42.2], [5.1, 17.33, 41.19], [1.05, 15.06, 39.42], [3.07, 17.84, 38.41], [5.1, 15.06, 37.4], [1.05, 17.32, 35.63], [3.07, 15.58, 34.62], [5.08, 17.4, 33.62], [1.01, 15.05, 32.05], [2.7, 17.64, 30.84], [5.07, 14.92, 30.08], [1.04, 21.78, 50.77], [3.08, 20.12, 49.89], [5.09, 21.85, 48.79], [1.05, 19.6, 46.97], [3.07, 22.37, 45.99], [5.1, 19.59, 44.98], [1.05, 21.85, 43.21], [3.07, 20.11, 42.2], [5.1, 21.85, 41.19], [1.05, 19.59, 39.42], [3.07, 22.37, 38.41], [5.1, 19.59, 37.4], [1.05, 21.85, 35.63], [3.07, 20.11, 34.62], [5.08, 21.82, 33.65], [0.72, 19.54, 31.48], [2.97, 22.09, 30.77], [4.51, 19.22, 29.3]], "largest_force_eV_per_A": 0.051}, "notes_on_the_results": {"warnings": ["Ba₂Bi₂O₅'s bare levels, and so the dipole, are those of its partly filled plane, and may be far from a real surface's. So may the line-up, where the crystals hardly bond."]}, "run_times": ["structure search with the learned potential PET-MAD and D3 (252 atoms): 503 s on 16 vCPUs (AMD EPYC).", "r²SCAN+rVV10 potentials and edges of a bulk crystal in our DFT code, 2 runs (3 to 18 atoms): 4 to 12 s each on 16 vCPUs (AMD EPYC, Intel Xeon).", "HSE06 band edges of a bulk crystal in our DFT code (18 atoms): 12 s on 60 vCPUs (AMD EPYC).", "HSE06 band edges of a bulk crystal in our DFT code (3 atoms): 7 s on 16 vCPUs (AMD EPYC).", "r²SCAN+rVV10 relaxation of a slab in our DFT code (252 atoms): 2,204 s on 60 vCPUs (Intel Xeon).", "r²SCAN+rVV10 single point of a slab in our DFT code (252 atoms): 549 s on 60 vCPUs (Intel Xeon).", "r²SCAN+rVV10 relaxation of a slab in our DFT code, 2 runs (90 to 162 atoms): 196 to 404 s each on 16 vCPUs (Intel Xeon).", "r²SCAN+rVV10 single point of a slab in our DFT code, 2 runs (90 to 162 atoms): 220 to 277 s each on 16 vCPUs (Intel Xeon)."]}